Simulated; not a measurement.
{"series": "Reactions of Ti(N(CH3)2)4 in the gas: abstraction at C–H", "what_changes": "the other molecule", "about": "These values are gathered from the members' own records, and the series may have further members that aren't given here. A pair of members is compared in the methods that have both. The methods disagree on it if two put it in opposite orders, each by more than any stated margin, and it's otherwise too close to tell if one is within that margin. Signs are counted likewise. A percentage is null where the mean size is within the margin. Agreement between methods doesn't show that they're right.", "quantities": [{"quantity": "the reaction's enthalpy at 298 K, in kJ/mol", "methods_and_checks": ["Single points in def2-TZVPD in PySCF, on ωB97X-D3(BJ) structures (or in a few cases ωB97X-V's) that the learned potential OrbMol-v2 proposed, with harmonic thermal terms. Each is one reaction of free molecules in the gas, which was listed by rule, and the pair may react faster in another way. Against measurements on small molecules, ωB97M-V missed three of our five marks. Its reaction enthalpies are off by 7 kJ/mol on average (8%) in 27 cases with no transition metal, which passed, and by 20 (24%) in 14 with one, which missed. Its 16 rates of abstraction are off threefold on average, which passed. Its 12 other rates are off twentyfold, and their changes between like cases by 106%, which missed. The worst are its only two of transition metals: Ti(NMe2)4 with NH3 is ten million times too slow, for no known reason, and Fe(CO)4 with H2, which changes spin, 20,000 times too fast. Its 20 activation energies are off by 7 kJ/mol (42%), which missed. In that order CCSD(T), which lacks that Ti case, is off by 6%, 16%, elevenfold, eightfold and 21%. Four more cases have no calculated rate. Nearly all the rates are of silanes and germanes, and none is of Mo, W, Ru, Rh or Ir, nor of an exchange between centres, a silylation, an addition to an oxo or a transfer of O."], "members": [{"member": "Ti(N(CH3)2)4 + CH3 → Ti(CH3NCH2)(N(CH3)2)3 + CH4", "ωB97M-V": -76.5, "PW6B95-D3(BJ)": -82.2, "PBE0-D3(BJ)": -66.8, "r²SCAN-D4": -60.9}, {"member": "Ti(N(CH3)2)4 + H → Ti(CH3NCH2)(N(CH3)2)3 + H2", "ωB97M-V": -68.9, "PW6B95-D3(BJ)": -73.9, "PBE0-D3(BJ)": -55.7, "r²SCAN-D4": -69.7}, {"member": "Ti(N(CH3)2)4 + OH → Ti(CH3NCH2)(N(CH3)2)3 + H2O", "ωB97M-V": -127.4, "PW6B95-D3(BJ)": -129.3, "PBE0-D3(BJ)": -118.6, "r²SCAN-D4": -119.4}], "agreement": {"margin": 4.0, "all methods": {"on_each_member's_sign": {"agree": 3, "disagree": 0}, "on_each_pair's_order": {"agree": 2, "disagree": 1}}, "PW6B95-D3(BJ) against ωB97M-V": {"on_each_member's_sign": {"agree": 3, "disagree": 0}, "on_each_pair's_order": {"agree": 3, "disagree": 0}, "mean_difference": -4.2, "mean_absolute_difference_as_percent_of_the_mean_size": 4.6, "mean_absolute_difference_in_changes_between_members_as_percent_of_their_mean_size": 6.5}, "PBE0-D3(BJ) against ωB97M-V": {"on_each_member's_sign": {"agree": 3, "disagree": 0}, "on_each_pair's_order": {"agree": 3, "disagree": 0}, "mean_difference": 10.6, "mean_absolute_difference_as_percent_of_the_mean_size": 11.6, "mean_absolute_difference_in_changes_between_members_as_percent_of_their_mean_size": 7.5}, "r²SCAN-D4 against ωB97M-V": {"on_each_member's_sign": {"agree": 3, "disagree": 0}, "on_each_pair's_order": {"agree": 2, "disagree": 1}, "mean_difference": 7.6, "mean_absolute_difference_as_percent_of_the_mean_size": 8.9, "mean_absolute_difference_in_changes_between_members_as_percent_of_their_mean_size": 28.0}}}, {"quantity": "the enthalpy of the fastest path's highest saddle over the free reactants at 298 K, in kJ/mol", "methods_and_checks": ["Single points in def2-TZVPD in PySCF, on ωB97X-D3(BJ) structures (or in a few cases ωB97X-V's) that the learned potential OrbMol-v2 proposed, with harmonic thermal terms. Each is one reaction of free molecules in the gas, which was listed by rule, and the pair may react faster in another way. Against measurements on small molecules, ωB97M-V missed three of our five marks. Its reaction enthalpies are off by 7 kJ/mol on average (8%) in 27 cases with no transition metal, which passed, and by 20 (24%) in 14 with one, which missed. Its 16 rates of abstraction are off threefold on average, which passed. Its 12 other rates are off twentyfold, and their changes between like cases by 106%, which missed. The worst are its only two of transition metals: Ti(NMe2)4 with NH3 is ten million times too slow, for no known reason, and Fe(CO)4 with H2, which changes spin, 20,000 times too fast. Its 20 activation energies are off by 7 kJ/mol (42%), which missed. In that order CCSD(T), which lacks that Ti case, is off by 6%, 16%, elevenfold, eightfold and 21%. Four more cases have no calculated rate. Nearly all the rates are of silanes and germanes, and none is of Mo, W, Ru, Rh or Ir, nor of an exchange between centres, a silylation, an addition to an oxo or a transfer of O."], "members": [{"member": "Ti(N(CH3)2)4 + CH3 → Ti(CH3NCH2)(N(CH3)2)3 + CH4", "ωB97M-V": 32.5, "PW6B95-D3(BJ)": 19.1, "PBE0-D3(BJ)": 14.7, "r²SCAN-D4": 13.6}, {"member": "Ti(N(CH3)2)4 + H → Ti(CH3NCH2)(N(CH3)2)3 + H2", "ωB97M-V": 10.0, "PW6B95-D3(BJ)": -1.6, "PBE0-D3(BJ)": -5.3, "r²SCAN-D4": -22.8}], "agreement": {"margin": 4.0, "all methods": {"on_each_member's_sign": {"agree": 1, "disagree": 1}, "on_each_pair's_order": {"agree": 1, "disagree": 0}}, "PW6B95-D3(BJ) against ωB97M-V": {"on_each_member's_sign": {"agree": 1, "disagree": 0, "too_close_to_tell": 1}, "on_each_pair's_order": {"agree": 1, "disagree": 0}, "mean_difference": -12.5, "mean_absolute_difference_as_percent_of_the_mean_size": 58.8, "mean_absolute_difference_in_changes_between_members_as_percent_of_their_mean_size": 8.0}, "PBE0-D3(BJ) against ωB97M-V": {"on_each_member's_sign": {"agree": 1, "disagree": 1}, "on_each_pair's_order": {"agree": 1, "disagree": 0}, "mean_difference": -16.6, "mean_absolute_difference_as_percent_of_the_mean_size": 77.9, "mean_absolute_difference_in_changes_between_members_as_percent_of_their_mean_size": 11.1}, "r²SCAN-D4 against ωB97M-V": {"on_each_member's_sign": {"agree": 1, "disagree": 1}, "on_each_pair's_order": {"agree": 1, "disagree": 0}, "mean_difference": -25.8, "mean_absolute_difference_as_percent_of_the_mean_size": 121.6, "mean_absolute_difference_in_changes_between_members_as_percent_of_their_mean_size": 61.8}}}]}